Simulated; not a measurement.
{"series": "Selective deposition: LaCp₃ [tris(cyclopentadienyl)lanthanum] on a layer of BuSH [butanethiol] on each surface", "what_changes": "the surface", "about": "These values are gathered from the members' own records, and the series may have further members that aren't given here. A pair of members is compared in the methods that have both. The methods disagree on it if two put it in opposite orders, each by more than any stated margin, and it's otherwise too close to tell if one is within that margin. Signs are counted likewise. A percentage is null where the mean size is within the margin. Agreement between methods doesn't show that they're right.", "quantities": [{"quantity": "the whole precursor's adsorption energy on the full layer, in eV", "methods_and_checks": ["Plane-wave PAW DFT on slabs in the DFT code. Learned potentials proposed the structures, r²SCAN+rVV10 converged them, and any other method is a single point on those. Energies have no zero-point terms. Each member has the fastest of its searched reactions, by transition-state theory at 250 °C and 10 Pa, so the sort can change along the series. A product can fall back until its by-product leaves, or until a further step uses it up, which is assumed to take a second. An H atom that splits off an arriving molecule on a metal is assumed not to return. The layer is one packing in a small periodic cell, on an ideal slab, and a missing molecule repeats in every cell. A real layer has a range of gaps, and boundaries and dirt, and can spread aside to make room. A co-reactant can also change it, as by hydrolysing a silane's remaining ligands. So these numbers don't say whether a real film grows. No barrier in a layer has been checked against a measurement. Forty cases on layers were searched again, from another seed and with twice the effort. In r²SCAN+rVV10, 76 bound states moved by 0.06 eV on average (5% of the binding), and three were lower by 0.2 to 0.9 eV. 126 reactions' tops moved by 0.15 eV (13% of their mean distance from the gas's level): 12 were lower by 0.2 to 1.3 eV, and 14 higher by 0.2 to 1.0. So the fastest rate at 250 °C moved over a hundredfold on 17 of 75 faces. Both searches share their potentials and their rules for sites, and can miss the same path. These are calculated steps on ideal slabs, and no forecast of whether or where a film grows, even where the methods agree. A rule that we built on such steps called 22 of 50 published cases of selective deposition rightly (44%), where always saying “no selectivity” gets 25."], "members": [{"member": "amorphous HfO₂ with 6.7 OH per nm²", "r²SCAN+rVV10": -1.2, "rev-vdW-DF2": -0.95, "optB88-vdW": -1.36, "HSE06-D3(BJ)": -1.2, "ωB97M-V": -1.48}]}, {"quantity": "the energy of the fastest reaction's top on the full layer, from the reactants, in eV"}, {"quantity": "the whole precursor's adsorption energy on the layer with one molecule missing, in eV", "methods_and_checks": ["Plane-wave PAW DFT on slabs in the DFT code. Learned potentials proposed the structures, r²SCAN+rVV10 converged them, and any other method is a single point on those. Energies have no zero-point terms. Each member has the fastest of its searched reactions, by transition-state theory at 250 °C and 10 Pa, so the sort can change along the series. A product can fall back until its by-product leaves, or until a further step uses it up, which is assumed to take a second. An H atom that splits off an arriving molecule on a metal is assumed not to return. The layer is one packing in a small periodic cell, on an ideal slab, and a missing molecule repeats in every cell. A real layer has a range of gaps, and boundaries and dirt, and can spread aside to make room. A co-reactant can also change it, as by hydrolysing a silane's remaining ligands. So these numbers don't say whether a real film grows. No barrier in a layer has been checked against a measurement. Forty cases on layers were searched again, from another seed and with twice the effort. In r²SCAN+rVV10, 76 bound states moved by 0.06 eV on average (5% of the binding), and three were lower by 0.2 to 0.9 eV. 126 reactions' tops moved by 0.15 eV (13% of their mean distance from the gas's level): 12 were lower by 0.2 to 1.3 eV, and 14 higher by 0.2 to 1.0. So the fastest rate at 250 °C moved over a hundredfold on 17 of 75 faces. Both searches share their potentials and their rules for sites, and can miss the same path. These are calculated steps on ideal slabs, and no forecast of whether or where a film grows, even where the methods agree. A rule that we built on such steps called 22 of 50 published cases of selective deposition rightly (44%), where always saying “no selectivity” gets 25."], "members": [{"member": "amorphous HfO₂ with 6.7 OH per nm²", "r²SCAN+rVV10": -1.46, "rev-vdW-DF2": -1.3, "optB88-vdW": -1.68, "HSE06-D3(BJ)": -1.56, "ωB97M-V": -1.65}]}, {"quantity": "the energy of the fastest reaction's top on the layer with one molecule missing, from the reactants, in eV"}]}